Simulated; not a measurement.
{"material": "I4/mmm Ba₂HfS₄(001) on Immm RbO(001)", "family": "junctions of semiconductors and insulators", "design": {"substrate": "RbO", "film": "Ba2HfS4", "fit": 1}, "method": "One abrupt interface between two stoichiometric slabs in vacuum, at 0 K, with the film strained to the substrate. Indices are on the axes of each space group's standard setting. Each crystal was relaxed beforehand in r²SCAN+rVV10 in VASP. The learned potential PET-MAD ranked its faces and endings, and with D3 chose the arrangement, and but for magnetic metals and some other magnets set the film's thinning and inner displacements and each slab's far face, which DFT holds as they are. r²SCAN+rVV10 in our DFT code (PAW, 480 eV, dipole correction) relaxed up to 6 Å on each side of the interface, and the same atoms of each slab alone, for up to three pairs of endings. The values are those of the pair with the highest work of separation less the cost of its two cuts, which is the potential's less what the bare slabs gain in DFT. Band edges are those of the unstrained bulk crystals in HSE06, plus any spin–orbit shift from r²SCAN in VASP, lined up by the atoms' potentials in each slab's middle, and followed to the interface along any field there.", "check_against_measurements": {"summary": "The valence offsets were compared with published measurements on 103 pairs, whatever face was measured, and the conduction offsets on 40, many of them derived from measured gaps. They were 0.91 and 0.93 eV off (root mean square). Half of the valence offsets were within 0.38 eV, but 19 missed by over 1 eV, and the worst by 3.9 eV. Sorted afterwards, those with a face that is said to be made neutral by a partly filled plane, or with a warning of a field, did no better than predicting no change, and those with a gap of over 6 eV were about 1.2 eV off. The work and the dipole are unchecked. About a fifth of the library was added after this comparison: most of its magnets, ordered alloys and semimetals, every crystal of over 24 atoms, and those with Pr, Nd or a noble gas.", "properties": {"valence offset": {"bar": "missed, with a mean error in a change of 0.92 eV, against a bar of 0.35 and 1.76 for predicting no change", "least_change_taken_as_resolved": "0.95 eV"}, "conduction offset": {"bar": "missed, with a mean error in a change of 0.70 eV, against a bar of 0.35 and 1.42 for predicting no change", "least_change_taken_as_resolved": "0.95 eV"}}}, "known_limit": "Our DFT code often warns that a k-mesh, which is shifted off Γ, lacks the crystal's symmetry. For 107 bulk crystals with that warning, the HSE06 gaps were within 0.1 eV of VASP's. Its effect on the slabs is untested.", "warnings": ["Nothing tests how far the two crystals would react in time, or whether this interface could be grown. Other faces, endings or oxygen contents can give very different values."], "caution": "Some of these results are doubtful; see the notes after them.", "substrate": {"formula": "RbO", "space_group": "Immm", "lattice_lengths_A": [4.14, 5.951, 7.025], "face": "(001)", "cells_in_the_ending": 1, "outer_planes_before_relaxing": "Rb, O₂ at 1.7 Å (the cut goes through a plane of Rb₂, and leaves it partly filled, with Rb)", "on_the_relaxed_bare_face": "each element's outermost atom lies at a depth of 0.0 Å for Rb and 1.5 Å for O", "hse06_gap_eV": 3.5, "r2scan_rvv10_gap_without_spin_orbit_coupling_eV": 2.21, "spin_orbit_coupling_included": true, "bare_ionisation_energy_eV": 2.15, "bare_electron_affinity_eV": -1.35}, "film": {"formula": "Ba2HfS4", "space_group": "I4/mmm", "lattice_lengths_A": [4.922, 4.922, 15.737], "face": "(001)", "cells_in_the_ending": 1, "outer_planes_before_relaxing": "S, Ba at 0.3 Å, HfS₂ at 2.6 Å", "on_the_relaxed_bare_face": "each element's outermost atom lies at a depth of 0.0 Å for S, 0.4 Å for Ba and 2.5 Å for Hf", "note": "The lattice lengths are the unstrained crystal's, and the bare levels the strained film's.", "hse06_gap_eV": 1.62, "r2scan_rvv10_gap_without_spin_orbit_coupling_eV": 1.15, "spin_orbit_coupling_included": true, "bare_ionisation_energy_eV": 4.91, "bare_electron_affinity_eV": 3.29}, "fit": "6 cells of Ba₂HfS₄(001) on 6 of RbO(001), with [010] along [210], in 147.8 Å² and 270 atoms; the film is strained by +3.7% and −1.9% in the plane and −0.2% along its normal", "values": {"valence_offset_eV": -1.12, "conduction_offset_eV": -3.0, "work_of_separation_J_per_m2": 0.25, "shortest_distance_across_A": 3.33, "interface_dipole_eV": 1.64, "alignment": "staggered (type II), with the lower conduction edge in Ba₂HfS₄ and the higher valence edge in RbO"}, "standard_errors": {"valence_offset_eV": 0.2, "conduction_offset_eV": 0.2, "interface_dipole_eV": 0.2}, "definitions": {"valence_offset_eV": "The film's valence edge less the substrate's.", "conduction_offset_eV": "The film's conduction edge less the substrate's.", "work_of_separation_J_per_m2": "The energy to part the interface into two relaxed slabs, with the film still strained.", "shortest_distance_across_A": "The shortest distance between an atom of the substrate and one of the film.", "interface_dipole_eV": "How far joining raises the film's levels against the substrate's, from where a common vacuum level puts them.", "standard_errors": "Rough allowances for tied endings, a field in a slab, charge in r²SCAN's bands or a semimetal's gap on the k-mesh. They aren't statistical, and leave out the method's own error."}, "search": ["the learned potential PET-MAD, with D3's dispersion, relaxed 32 placings, and has a work of separation of 0.35 J/m² for this one", "RbO ends, before relaxing and in one cell of its face, in Rb, O₂ at 1.7 Å (the cut goes through a plane of Rb₂, and leaves it partly filled, with Rb)", "Ba₂HfS₄ ends, before relaxing and in one cell of its face, in S, Ba at 0.3 Å, HfS₂ at 2.6 Å"], "other_endings": [], "bonding": "shortest distance across 3.33 Å (S–Rb, the film's atom first); contacts within 1.17 times their covalent radii and 0.7 Å of both atoms' shortest: S–Rb 4.1 per nm² at 3.33–3.75 Å, Ba–Rb 2.7 per nm² at 4.00–4.15 Å", "structure": {"cell_A": [[8.28, 5.951, 0.0], [-8.28, 11.902, 0.0], [0.0, 0.0, 57.6]], "symbols": "Rb O O Rb Rb O O Rb Rb O O Rb Rb O O Rb Rb O O Rb Rb O O Rb Rb O O Rb Rb O O Rb Rb O O Rb Rb O O Rb Rb O O Rb Rb O O Rb Rb O O Rb Rb O O Rb Rb O O Rb Rb O O Rb Rb O O Rb Rb O O Rb Rb O O Rb Rb O O Rb Rb O O Rb Rb O O Rb Rb O O Rb Rb O O Rb Rb O O Rb Rb O O Rb Rb O O Rb Rb O O Rb Rb O O Rb Rb O O Rb Rb O O Rb Rb O O Rb Rb O O Rb Rb O O Rb Rb O O Rb Rb O O Rb S Ba Hf S S Ba S S Ba Hf S S Ba S S Ba Hf S S Ba S S Ba Hf S S Ba S S Ba Hf S S Ba S S Ba Hf S S Ba S S Ba Hf S S Ba S S Ba Hf S S Ba S S Ba Hf S S Ba S S Ba Hf S S Ba S S Ba Hf S S Ba S S Ba Hf S S Ba S S Ba Hf S S Ba S S Ba Hf S S Ba S S Ba Hf S S Ba S S Ba Hf S S Ba S S Ba Hf S S Ba S S Ba Hf S S Ba S", "substrate_atoms": 144, "positions_from_the_learned_potential_A": [[-0.01, 5.94, 6.53], [-2.08, 11.14, 8.11], [-2.08, 6.7, 8.11], [-0.01, 5.95, 9.84], [-2.07, 8.92, 9.73], [-0.0, 8.17, 11.53], [-0.0, 9.68, 11.53], [-2.07, 8.93, 13.24], [-0.0, 5.95, 13.31], [-2.07, 11.14, 15.03], [-2.07, 6.71, 15.03], [-0.0, 5.95, 16.75], [-2.07, 8.93, 16.82], [-0.0, 8.17, 18.54], [-0.0, 9.68, 18.54], [-2.07, 8.93, 20.27], [-0.0, 5.95, 20.33], [-2.07, 11.15, 22.0], [-2.08, 6.69, 22.02], [0.01, 5.94, 23.86], [-2.07, 8.92, 23.73], [-4.1, 8.21, 25.45], [-4.13, 9.7, 25.43], [-2.02, 9.12, 27.08], [-0.01, 11.89, 6.53], [6.2, 5.19, 8.11], [-2.08, 12.66, 8.11], [-0.01, 11.9, 9.84], [-2.07, 14.87, 9.73], [-0.0, 14.12, 11.53], [-0.0, 15.63, 11.53], [-2.07, 14.88, 13.24], [-0.0, 11.9, 13.31], [6.21, 5.19, 15.03], [-2.07, 12.66, 15.03], [-0.0, 11.9, 16.75], [-2.07, 14.88, 16.82], [-0.0, 14.12, 18.54], [-0.0, 15.64, 18.54], [-2.07, 14.88, 20.27], [-0.0, 11.9, 20.33], [6.22, 5.2, 22.01], [-2.06, 12.64, 22.01], [0.01, 11.89, 23.88], [-2.02, 14.87, 23.72], [-4.13, 14.13, 25.37], [4.17, 3.72, 25.37], [-2.14, 14.85, 27.08], [-4.15, 11.89, 6.53], [2.06, 5.19, 8.11], [-6.22, 12.66, 8.11], [-4.15, 11.9, 9.84], [2.07, 2.97, 9.73], [-4.14, 14.12, 11.53], [4.14, 3.72, 11.53], [2.07, 2.98, 13.24], [-4.14, 11.9, 13.31], [2.07, 5.19, 15.03], [-6.21, 12.66, 15.03], [-4.14, 11.9, 16.75], [2.07, 2.98, 16.82], [-4.14, 14.12, 18.54], [4.14, 3.73, 18.54], [2.07, 2.98, 20.27], [-4.14, 11.9, 20.33], [2.07, 5.2, 22.0], [-6.22, 12.63, 22.02], [-4.14, 11.9, 23.85], [2.07, 2.98, 23.71], [0.05, 2.24, 25.44], [0.05, 3.73, 25.44], [2.18, 2.98, 27.06], [4.13, 5.94, 6.53], [2.06, 11.14, 8.11], [2.06, 6.7, 8.11], [4.13, 5.95, 9.84], [2.07, 8.92, 9.73], [4.14, 8.17, 11.53], [4.14, 9.68, 11.53], [2.07, 8.93, 13.24], [4.14, 5.95, 13.31], [2.07, 11.14, 15.03], [2.07, 6.71, 15.03], [4.14, 5.95, 16.75], [2.07, 8.93, 16.82], [4.14, 8.17, 18.54], [4.14, 9.68, 18.54], [2.07, 8.93, 20.27], [4.14, 5.95, 20.33], [2.07, 11.15, 22.02], [2.07, 6.69, 22.0], [4.15, 5.94, 23.84], [2.08, 8.93, 23.72], [-0.02, 8.16, 25.41], [0.04, 9.65, 25.41], [2.04, 8.66, 27.07], [4.13, 11.89, 6.53], [-6.22, 11.14, 8.11], [2.06, 12.66, 8.11], [4.13, 11.9, 9.84], [2.07, 14.87, 9.73], [-4.14, 8.17, 11.53], [-4.14, 9.68, 11.53], [2.07, 14.88, 13.24], [4.14, 11.9, 13.31], [-6.21, 11.14, 15.03], [2.07, 12.66, 15.03], [4.14, 11.9, 16.75], [2.07, 14.88, 16.82], [-4.14, 8.17, 18.54], [-4.14, 9.68, 18.54], [2.07, 14.88, 20.27], [4.14, 11.9, 20.33], [-6.22, 11.14, 22.01], [2.08, 12.65, 22.03], [4.14, 11.9, 23.9], [2.07, 14.87, 23.77], [-0.01, 14.1, 25.47], [-0.01, 15.59, 25.47], [2.1, 14.81, 27.11], [-0.01, 17.84, 6.53], [-2.08, 5.19, 8.11], [6.2, 6.7, 8.11], [8.27, 5.95, 9.84], [6.21, 8.92, 9.73], [-0.0, 2.22, 11.53], [-0.0, 3.72, 11.53], [6.21, 8.93, 13.24], [8.28, 5.95, 13.31], [-2.07, 5.19, 15.03], [6.21, 6.71, 15.03], [8.28, 5.95, 16.75], [6.21, 8.93, 16.82], [-0.0, 2.22, 18.54], [-0.0, 3.73, 18.54], [6.21, 8.93, 20.27], [8.28, 5.95, 20.33], [-2.08, 5.19, 22.02], [6.22, 6.7, 22.02], [-8.27, 11.89, 23.91], [-2.05, 2.97, 23.75], [4.14, 8.14, 25.41], [4.11, 9.63, 25.44], [-2.06, 3.03, 27.06], [1.5, 6.77, 51.07], [-1.95, 7.26, 50.64], [1.5, 6.77, 48.56], [-0.57, 5.28, 48.53], [0.11, 8.75, 48.5], [-1.95, 7.27, 46.3], [1.5, 6.77, 45.97], [-1.95, 7.27, 43.22], [1.5, 6.77, 42.9], [-1.95, 7.27, 40.67], [0.12, 8.76, 40.67], [-0.57, 5.28, 40.67], [-5.4, 7.76, 38.44], [-1.95, 7.26, 38.12], [1.5, 6.77, 35.37], [-1.95, 7.27, 35.04], [-5.39, 7.77, 32.85], [-3.33, 9.25, 32.81], [-4.02, 5.78, 32.8], [-1.94, 7.23, 30.79], [-5.4, 7.78, 30.25], [-4.02, 14.7, 51.07], [0.81, 3.3, 50.64], [-4.02, 14.71, 48.56], [-6.09, 13.22, 48.53], [2.87, 4.78, 48.5], [0.81, 3.3, 46.3], [-4.02, 14.7, 45.97], [0.81, 3.3, 43.22], [-4.02, 14.71, 42.9], [0.81, 3.3, 40.67], [2.88, 4.79, 40.67], [-6.09, 13.22, 40.67], [-2.64, 3.8, 38.44], [0.81, 3.3, 38.12], [-4.02, 14.71, 35.37], [0.81, 3.3, 35.04], [5.63, 9.74, 32.85], [-0.57, 5.28, 32.83], [7.02, 7.76, 32.79], [0.8, 3.31, 30.82], [5.62, 9.74, 30.26], [-1.26, 10.73, 51.07], [-4.71, 11.23, 50.64], [-1.26, 10.74, 48.56], [-3.33, 9.25, 48.53], [-2.65, 12.72, 48.5], [-4.71, 11.23, 46.3], [-1.26, 10.74, 45.97], [-4.71, 11.23, 43.22], [-1.26, 10.74, 42.9], [-4.71, 11.24, 40.67], [-2.64, 12.72, 40.67], [-3.33, 9.25, 40.67], [-8.16, 11.73, 38.44], [-4.71, 11.23, 38.12], [-1.26, 10.74, 35.37], [-4.71, 11.23, 35.04], [0.12, 17.68, 32.83], [-6.09, 13.22, 32.82], [-6.78, 9.75, 32.81], [-4.71, 11.25, 30.77], [0.13, 17.65, 30.24], [5.64, 9.74, 51.07], [2.19, 10.24, 50.64], [-2.64, 3.8, 48.56], [3.57, 8.26, 48.53], [4.25, 11.72, 48.5], [2.19, 10.24, 46.3], [-2.64, 3.79, 45.97], [2.19, 10.24, 43.22], [-2.64, 3.8, 42.9], [2.19, 10.24, 40.67], [-4.02, 5.78, 40.67], [3.57, 8.26, 40.67], [-1.26, 10.74, 38.44], [2.19, 10.24, 38.12], [-2.64, 3.8, 35.37], [2.19, 10.24, 35.04], [-1.26, 10.73, 32.83], [0.81, 12.23, 32.83], [0.12, 8.75, 32.81], [2.19, 10.28, 30.8], [-1.25, 10.69, 30.23], [0.12, 17.68, 51.07], [4.95, 6.27, 50.64], [-8.16, 11.73, 48.56], [-1.95, 16.19, 48.53], [7.01, 7.76, 48.5], [4.95, 6.28, 46.3], [-8.16, 11.73, 45.97], [4.95, 6.28, 43.22], [-8.16, 11.73, 42.9], [4.95, 6.28, 40.67], [-1.26, 1.81, 40.67], [-1.95, 16.19, 40.67], [1.5, 6.77, 38.44], [4.95, 6.27, 38.12], [-8.16, 11.73, 35.37], [4.95, 6.28, 35.04], [1.5, 6.78, 32.83], [3.57, 8.26, 32.82], [2.88, 4.78, 32.8], [4.93, 6.25, 30.77], [1.5, 6.79, 30.23], [2.88, 13.71, 51.07], [-0.57, 14.21, 50.64], [-5.4, 7.76, 48.56], [0.81, 12.22, 48.53], [1.49, 15.69, 48.5], [-0.57, 14.21, 46.3], [-5.4, 7.76, 45.97], [-0.57, 14.21, 43.22], [-5.4, 7.76, 42.9], [-0.57, 14.21, 40.67], [-6.78, 9.75, 40.67], [0.81, 12.22, 40.67], [-4.02, 14.71, 38.44], [-0.57, 14.21, 38.12], [-5.4, 7.76, 35.37], [-0.57, 14.21, 35.04], [-4.02, 14.7, 32.84], [-1.95, 16.19, 32.82], [-2.64, 12.72, 32.77], [-0.53, 14.21, 30.81], [-4.04, 14.72, 30.22]], "relaxed_positions_A": [[-0.01, 5.94, 6.53], [-2.08, 11.14, 8.11], [-2.08, 6.7, 8.11], [-0.01, 5.95, 9.84], [-2.07, 8.92, 9.73], [-0.0, 8.17, 11.53], [-0.0, 9.68, 11.53], [-2.07, 8.93, 13.24], [0.0, 5.95, 13.31], [-2.07, 11.14, 15.03], [-2.07, 6.71, 15.03], [0.0, 5.95, 16.75], [-2.07, 8.93, 16.82], [0.0, 8.17, 18.54], [0.0, 9.68, 18.54], [-2.07, 8.93, 20.27], [0.0, 5.95, 20.33], [-2.06, 11.15, 22.03], [-2.08, 6.69, 22.05], [0.0, 5.94, 23.88], [-2.07, 8.92, 23.72], [-4.1, 8.22, 25.46], [-4.14, 9.7, 25.44], [-2.02, 9.16, 27.07], [-0.01, 11.89, 6.53], [6.2, 5.19, 8.11], [-2.08, 12.66, 8.11], [-0.01, 11.9, 9.84], [-2.07, 14.87, 9.73], [-0.0, 14.12, 11.53], [-0.0, 15.63, 11.53], [-2.07, 14.88, 13.24], [0.0, 11.9, 13.31], [6.21, 5.19, 15.03], [-2.07, 12.66, 15.03], [0.0, 11.9, 16.75], [-2.07, 14.88, 16.82], [0.0, 14.12, 18.54], [0.0, 15.64, 18.54], [-2.07, 14.88, 20.27], [0.0, 11.9, 20.33], [6.22, 5.21, 22.04], [-2.06, 12.64, 22.03], [0.01, 11.89, 23.89], [-2.03, 14.87, 23.71], [-4.12, 14.13, 25.38], [4.16, 3.71, 25.38], [-2.15, 14.9, 27.07], [-4.15, 11.89, 6.53], [2.06, 5.19, 8.11], [-6.22, 12.66, 8.11], [-4.15, 11.9, 9.84], [2.07, 2.97, 9.73], [-4.14, 14.12, 11.53], [4.14, 3.72, 11.53], [2.07, 2.98, 13.24], [-4.14, 11.9, 13.31], [2.07, 5.19, 15.03], [-6.21, 12.66, 15.03], [-4.14, 11.9, 16.75], [2.07, 2.98, 16.82], [-4.14, 14.12, 18.54], [4.14, 3.73, 18.54], [2.07, 2.98, 20.27], [-4.14, 11.9, 20.33], [2.07, 5.2, 22.02], [-6.22, 12.63, 22.04], [-4.14, 11.9, 23.86], [2.07, 2.97, 23.69], [0.05, 2.24, 25.44], [0.05, 3.72, 25.46], [2.18, 2.94, 27.05], [4.13, 5.94, 6.53], [2.06, 11.14, 8.11], [2.06, 6.7, 8.11], [4.13, 5.95, 9.84], [2.07, 8.92, 9.73], [4.14, 8.17, 11.53], [4.14, 9.68, 11.53], [2.07, 8.93, 13.24], [4.14, 5.95, 13.31], [2.07, 11.14, 15.03], [2.07, 6.71, 15.03], [4.14, 5.95, 16.75], [2.07, 8.93, 16.82], [4.14, 8.17, 18.54], [4.14, 9.68, 18.54], [2.07, 8.93, 20.27], [4.14, 5.95, 20.33], [2.08, 11.16, 22.05], [2.07, 6.69, 22.03], [4.14, 5.94, 23.85], [2.08, 8.92, 23.71], [-0.03, 8.17, 25.41], [0.05, 9.65, 25.42], [2.04, 8.62, 27.06], [4.13, 11.89, 6.53], [-6.22, 11.14, 8.11], [2.06, 12.66, 8.11], [4.13, 11.9, 9.84], [2.07, 14.87, 9.73], [-4.14, 8.17, 11.53], [-4.14, 9.68, 11.53], [2.07, 14.88, 13.24], [4.14, 11.9, 13.31], [-6.21, 11.14, 15.03], [2.07, 12.66, 15.03], [4.14, 11.9, 16.75], [2.07, 14.88, 16.82], [-4.14, 8.17, 18.54], [-4.14, 9.68, 18.54], [2.07, 14.88, 20.27], [4.14, 11.9, 20.33], [-6.22, 11.14, 22.04], [2.08, 12.65, 22.06], [4.14, 11.9, 23.92], [2.07, 14.87, 23.75], [-0.02, 14.12, 25.49], [-0.01, 15.59, 25.46], [2.09, 14.83, 27.1], [-0.01, 17.84, 6.53], [-2.08, 5.19, 8.11], [6.2, 6.7, 8.11], [8.27, 5.95, 9.84], [6.21, 8.92, 9.73], [-0.0, 2.22, 11.53], [-0.0, 3.72, 11.53], [6.21, 8.93, 13.24], [8.28, 5.95, 13.31], [-2.07, 5.19, 15.03], [6.21, 6.71, 15.03], [8.28, 5.95, 16.75], [6.21, 8.93, 16.82], [0.0, 2.22, 18.54], [0.0, 3.73, 18.54], [6.21, 8.93, 20.27], [8.28, 5.95, 20.33], [-2.08, 5.2, 22.05], [6.22, 6.7, 22.04], [-8.27, 11.89, 23.91], [-2.05, 2.97, 23.74], [4.15, 8.13, 25.42], [4.11, 9.61, 25.46], [-2.06, 3.0, 27.06], [1.5, 6.77, 51.05], [-1.95, 7.26, 50.62], [1.5, 6.77, 48.55], [-0.57, 5.28, 48.51], [0.11, 8.75, 48.48], [-1.95, 7.27, 46.28], [1.5, 6.77, 45.96], [-1.95, 7.27, 43.2], [1.5, 6.77, 42.88], [-1.95, 7.27, 40.65], [0.12, 8.76, 40.65], [-0.58, 5.28, 40.65], [-5.4, 7.76, 38.43], [-1.95, 7.27, 38.1], [1.5, 6.77, 35.35], [-1.95, 7.27, 35.03], [-5.39, 7.77, 32.8], [-3.33, 9.25, 32.8], [-4.02, 5.78, 32.8], [-1.95, 7.24, 30.75], [-5.41, 7.79, 30.23], [-4.02, 14.7, 51.05], [0.81, 3.3, 50.62], [-4.02, 14.71, 48.55], [-6.09, 13.22, 48.51], [2.87, 4.78, 48.48], [0.81, 3.3, 46.28], [-4.02, 14.7, 45.96], [0.81, 3.3, 43.2], [-4.02, 14.71, 42.88], [0.81, 3.3, 40.65], [2.88, 4.79, 40.65], [-6.1, 13.22, 40.65], [-2.64, 3.8, 38.43], [0.81, 3.3, 38.1], [-4.02, 14.71, 35.35], [0.81, 3.3, 35.03], [5.63, 9.74, 32.8], [-0.57, 5.29, 32.81], [7.02, 7.76, 32.79], [0.79, 3.31, 30.78], [5.63, 9.75, 30.24], [-1.26, 10.73, 51.05], [-4.71, 11.23, 50.62], [-1.26, 10.74, 48.55], [-3.33, 9.25, 48.51], [-2.65, 12.72, 48.48], [-4.71, 11.24, 46.28], [-1.26, 10.74, 45.96], [-4.71, 11.24, 43.2], [-1.26, 10.74, 42.88], [-4.71, 11.24, 40.65], [-2.64, 12.72, 40.65], [-3.34, 9.25, 40.65], [-8.16, 11.73, 38.43], [-4.71, 11.23, 38.1], [-1.26, 10.74, 35.35], [-4.71, 11.24, 35.03], [0.12, 17.68, 32.77], [-6.09, 13.22, 32.8], [-6.78, 9.75, 32.82], [-4.71, 11.25, 30.72], [0.13, 17.65, 30.21], [5.64, 9.74, 51.05], [2.19, 10.24, 50.62], [-2.64, 3.8, 48.55], [3.57, 8.26, 48.51], [4.25, 11.72, 48.48], [2.19, 10.24, 46.28], [-2.64, 3.79, 45.96], [2.19, 10.24, 43.2], [-2.64, 3.8, 42.88], [2.19, 10.24, 40.65], [-4.02, 5.78, 40.65], [3.56, 8.26, 40.65], [-1.26, 10.74, 38.43], [2.19, 10.24, 38.1], [-2.64, 3.8, 35.35], [2.19, 10.24, 35.03], [-1.27, 10.73, 32.78], [0.81, 12.23, 32.81], [0.12, 8.76, 32.81], [2.2, 10.29, 30.76], [-1.27, 10.69, 30.21], [0.12, 17.68, 51.05], [4.95, 6.27, 50.62], [-8.16, 11.73, 48.55], [-1.95, 16.19, 48.51], [7.01, 7.76, 48.48], [4.95, 6.28, 46.28], [-8.16, 11.73, 45.96], [4.95, 6.28, 43.2], [-8.16, 11.73, 42.88], [4.95, 6.28, 40.65], [-1.26, 1.81, 40.65], [-1.96, 16.19, 40.65], [1.5, 6.77, 38.43], [4.95, 6.27, 38.1], [-8.16, 11.73, 35.35], [4.95, 6.28, 35.03], [1.5, 6.78, 32.78], [3.57, 8.26, 32.81], [2.87, 4.79, 32.79], [4.92, 6.26, 30.72], [1.51, 6.8, 30.21], [2.88, 13.71, 51.05], [-0.57, 14.21, 50.62], [-5.4, 7.77, 48.55], [0.81, 12.23, 48.51], [1.49, 15.69, 48.48], [-0.57, 14.21, 46.28], [-5.4, 7.76, 45.96], [-0.57, 14.21, 43.2], [-5.4, 7.76, 42.88], [-0.57, 14.21, 40.65], [-6.78, 9.75, 40.65], [0.8, 12.22, 40.65], [-4.02, 14.71, 38.43], [-0.57, 14.21, 38.1], [-5.4, 7.76, 35.35], [-0.57, 14.21, 35.03], [-4.02, 14.71, 32.78], [-1.96, 16.19, 32.8], [-2.64, 12.73, 32.77], [-0.53, 14.21, 30.77], [-4.04, 14.73, 30.19]], "largest_force_eV_per_A": 0.012}, "notes_on_the_results": {"warnings": ["Alone, the slab of RbO has states deep in its gap, as a face that isn't fully reconstructed does. Its bare levels, the dipole and the work may therefore be far from a real surface's, and so may the line-up where the crystals hardly bond.", "The slab of Ba₂HfS₄ carries a field, by which its levels are put 0.19 eV lower at the interface than in its middle. The values are less sure for that.", "In r²SCAN's narrower gaps the two crystals' bands overlap, so charge that passes between them may make the offsets too small."]}, "run_times": ["structure search with the learned potential PET-MAD and D3 (270 atoms): 755 s on 16 vCPUs (AMD EPYC).", "r²SCAN+rVV10 potentials and edges of a bulk crystal in our DFT code, 2 runs (4 to 7 atoms): 5 to 10 s each on 16 vCPUs (AMD EPYC).", "HSE06 band edges of a bulk crystal in our DFT code, 2 runs (4 to 7 atoms): 6 to 9 s each on 16 vCPUs (AMD EPYC).", "r²SCAN+rVV10 relaxation of a slab in our DFT code (270 atoms): 7,631 s on 60 vCPUs (Intel Xeon).", "r²SCAN+rVV10 single point of a slab in our DFT code (270 atoms): 2,126 s on 60 vCPUs (Intel Xeon).", "r²SCAN+rVV10 relaxation of a slab in our DFT code (144 atoms): 857 s on 16 vCPUs (AMD EPYC).", "r²SCAN+rVV10 single point of a slab in our DFT code (144 atoms): 412 s on 16 vCPUs (AMD EPYC).", "r²SCAN+rVV10 relaxation of a slab in our DFT code (126 atoms): 127 s on 16 vCPUs (AMD EPYC).", "r²SCAN+rVV10 single point of a slab in our DFT code (126 atoms): 67 s on 16 vCPUs (Intel Xeon)."]}